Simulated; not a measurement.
{"material": "P-3m1 HfSe₂(0001) on Cmm2 V₂MoO₈(010)", "family": "junctions of semiconductors and insulators", "design": {"substrate": "V2MoO8", "film": "HfSe2", "fit": 1}, "method": "One abrupt interface between two stoichiometric slabs in vacuum, at 0 K, with the film strained to the substrate. Indices are on the axes of each space group's standard setting. Each crystal was relaxed beforehand in r²SCAN+rVV10 in VASP. The learned potential PET-MAD ranked its faces and endings, and with D3 chose the arrangement, and but for magnetic metals and some other magnets set the film's thinning and inner displacements and each slab's far face, which DFT holds as they are. r²SCAN+rVV10 in our DFT code (PAW, 480 eV, dipole correction) relaxed up to 6 Å on each side of the interface, and the same atoms of each slab alone, for up to three pairs of endings. The values are those of the pair with the highest work of separation less the cost of its two cuts, which is the potential's less what the bare slabs gain in DFT. Band edges are those of the unstrained bulk crystals in HSE06, plus any spin–orbit shift from r²SCAN in VASP, lined up by the atoms' potentials in each slab's middle, and followed to the interface along any field there.", "check_against_measurements": {"summary": "The valence offsets were compared with published measurements on 103 pairs, whatever face was measured, and the conduction offsets on 40, many of them derived from measured gaps. They were 0.91 and 0.93 eV off (root mean square). Half of the valence offsets were within 0.38 eV, but 19 missed by over 1 eV, and the worst by 3.9 eV. Sorted afterwards, those with a face that is said to be made neutral by a partly filled plane, or with a warning of a field, did no better than predicting no change, and those with a gap of over 6 eV were about 1.2 eV off. The work and the dipole are unchecked. About a fifth of the library was added after this comparison: most of its magnets, ordered alloys and semimetals, every crystal of over 24 atoms, and those with Pr, Nd or a noble gas.", "properties": {"valence offset": {"bar": "missed, with a mean error in a change of 0.92 eV, against a bar of 0.35 and 1.76 for predicting no change", "least_change_taken_as_resolved": "0.95 eV"}, "conduction offset": {"bar": "missed, with a mean error in a change of 0.70 eV, against a bar of 0.35 and 1.42 for predicting no change", "least_change_taken_as_resolved": "0.95 eV"}}}, "known_limit": "Our DFT code often warns that a k-mesh, which is shifted off Γ, lacks the crystal's symmetry. For 107 bulk crystals with that warning, the HSE06 gaps were within 0.1 eV of VASP's. Its effect on the slabs is untested.", "warnings": ["Nothing tests how far the two crystals would react in time, or whether this interface could be grown. Other faces, endings or oxygen contents can give very different values."], "caution": "Some of these results are doubtful; see the notes after them.", "substrate": {"formula": "V2MoO8", "space_group": "Cmm2", "lattice_lengths_A": [3.654, 19.198, 3.999], "face": "(010)", "cells_in_the_ending": 1, "outer_planes_before_relaxing": "O, VO at 0.4 Å, O at 2.1 Å", "on_the_relaxed_bare_face": "each element's outermost atom lies at a depth of 0.0 Å for O, 0.9 Å for V and 4.4 Å for Mo", "hse06_gap_eV": 1.95, "r2scan_rvv10_gap_without_spin_orbit_coupling_eV": 1.01, "spin_orbit_coupling_included": true, "bare_ionisation_energy_eV": 8.35, "bare_electron_affinity_eV": 6.4}, "film": {"formula": "HfSe2", "space_group": "P-3m1", "lattice_lengths_A": [3.755, 3.755, 6.19], "face": "(0001)", "cells_in_the_ending": 1, "outer_planes_before_relaxing": "Se, Hf at 1.6 Å", "on_the_relaxed_bare_face": "each element's outermost atom lies at a depth of 0.0 Å for Se and 1.6 Å for Hf", "note": "The lattice lengths are the unstrained crystal's, and the bare levels the strained film's.", "hse06_gap_eV": 1.0, "r2scan_rvv10_gap_without_spin_orbit_coupling_eV": 0.78, "spin_orbit_coupling_included": true, "bare_ionisation_energy_eV": 5.86, "bare_electron_affinity_eV": 4.86}, "fit": "6 cells of HfSe₂(0001) on 5 of V₂MoO₈(010), with [11-20] along [100], in 73.1 Å² and 237 atoms; the film is strained by +2.5% and −2.7% in the plane and +0.5% along its normal", "values": {"valence_offset_eV": 1.78, "conduction_offset_eV": 0.83, "work_of_separation_J_per_m2": 0.29, "shortest_distance_across_A": 3.11, "interface_dipole_eV": -0.71, "alignment": "staggered (type II), with the lower conduction edge in V₂MoO₈ and the higher valence edge in HfSe₂"}, "standard_errors": {"valence_offset_eV": 0.2, "conduction_offset_eV": 0.2, "interface_dipole_eV": 0.2}, "definitions": {"valence_offset_eV": "The film's valence edge less the substrate's.", "conduction_offset_eV": "The film's conduction edge less the substrate's.", "work_of_separation_J_per_m2": "The energy to part the interface into two relaxed slabs, with the film still strained.", "shortest_distance_across_A": "The shortest distance between an atom of the substrate and one of the film.", "interface_dipole_eV": "How far joining raises the film's levels against the substrate's, from where a common vacuum level puts them.", "standard_errors": "Rough allowances for tied endings, a field in a slab, charge in r²SCAN's bands or a semimetal's gap on the k-mesh. They aren't statistical, and leave out the method's own error."}, "search": ["the learned potential PET-MAD, with D3's dispersion, relaxed 32 placings, and has a work of separation of 0.34 J/m² for this one", "V₂MoO₈ ends, before relaxing and in one cell of its face, in O, VO at 0.4 Å, O at 2.1 Å", "HfSe₂ ends, before relaxing and in one cell of its face, in Se, Hf at 1.6 Å"], "other_endings": [], "bonding": "shortest distance across 3.11 Å (Se–O, the film's atom first); contacts within 1.17 times their covalent radii and 0.7 Å of both atoms' shortest: none", "structure": {"cell_A": [[3.654, 0.0, 0.0], [0.0, 19.996, 0.0], [0.0, 0.0, 67.2]], "symbols": "O V O O Mo O O O O V O O V O O Mo O O O O V O O V O O Mo O O O O V O O V O O Mo O O O O V O O V O O Mo O O O O V O O V O O Mo O O O O V O O V O O Mo O O O O V O O V O O Mo O O O O V O O V O O Mo O O O O V O O V O O Mo O O O O V O O V O O Mo O O O O V O O V O O Mo O O O O V O O V O O Mo O O O O V O O V O O Mo O O O O V O O V O O Mo O O O O V O Se Hf Se Se Hf Se Se Hf Se Se Hf Se Se Hf Se Se Hf Se Se Hf Se Se Hf Se Se Hf Se Se Hf Se Se Hf Se Se Hf Se Se Hf Se Se Hf Se Se Hf Se Se Hf Se Se Hf Se Se Hf Se Se Hf Se Se Hf Se Se Hf Se Se Hf Se Se Hf Se Se Hf Se", "substrate_atoms": 165, "positions_from_the_learned_potential_A": [[1.7, 3.45, 7.67], [0.07, 3.78, 8.08], [3.59, 1.37, 7.84], [3.65, 3.6, 9.81], [3.52, 3.91, 11.68], [3.57, 1.61, 11.68], [1.77, 3.53, 11.69], [3.65, 3.6, 13.55], [0.0, 1.58, 15.27], [0.0, 3.97, 15.28], [1.83, 3.65, 15.68], [0.0, 3.65, 17.26], [1.83, 3.97, 17.66], [1.83, 1.58, 17.67], [1.83, 3.6, 19.4], [1.83, 3.9, 21.27], [1.83, 1.6, 21.27], [0.0, 3.53, 21.27], [1.83, 3.6, 23.15], [1.83, 1.58, 24.87], [1.83, 3.97, 24.88], [0.0, 3.65, 25.28], [1.83, 3.65, 26.86], [3.65, 3.97, 27.26], [0.0, 1.58, 27.27], [0.0, 3.6, 28.99], [3.57, 3.89, 30.83], [0.01, 1.59, 30.87], [1.81, 3.49, 30.89], [0.04, 3.68, 32.75], [3.58, 1.52, 34.65], [0.15, 3.61, 34.45], [1.77, 3.33, 34.76], [1.7, 7.45, 7.67], [0.07, 7.78, 8.08], [3.59, 5.37, 7.84], [3.65, 7.6, 9.81], [3.52, 7.91, 11.68], [3.57, 5.61, 11.68], [1.77, 7.53, 11.69], [3.65, 7.6, 13.55], [0.0, 5.58, 15.27], [0.0, 7.97, 15.28], [1.83, 7.65, 15.68], [0.0, 7.65, 17.26], [1.83, 7.97, 17.66], [1.83, 5.58, 17.67], [1.83, 7.6, 19.4], [1.83, 7.9, 21.27], [1.83, 5.6, 21.27], [0.0, 7.53, 21.27], [1.83, 7.6, 23.15], [1.83, 5.58, 24.87], [1.83, 7.97, 24.88], [0.0, 7.65, 25.28], [1.83, 7.65, 26.86], [3.65, 7.97, 27.26], [0.0, 5.58, 27.27], [0.0, 7.6, 28.99], [3.55, 7.87, 30.84], [3.61, 5.58, 30.79], [1.79, 7.49, 30.87], [0.03, 7.37, 32.72], [3.61, 5.19, 34.96], [0.19, 7.14, 34.41], [1.81, 6.91, 34.62], [1.7, 11.45, 7.67], [0.07, 11.78, 8.08], [3.59, 9.36, 7.84], [3.65, 11.6, 9.81], [3.52, 11.91, 11.68], [3.57, 9.61, 11.68], [1.77, 11.53, 11.69], [3.65, 11.6, 13.55], [0.0, 9.58, 15.27], [0.0, 11.97, 15.28], [1.83, 11.65, 15.68], [0.0, 11.65, 17.26], [1.83, 11.97, 17.66], [1.83, 9.58, 17.67], [1.83, 11.6, 19.4], [1.83, 11.9, 21.27], [1.83, 9.6, 21.27], [0.0, 11.53, 21.27], [1.83, 11.6, 23.15], [1.83, 9.58, 24.87], [1.83, 11.97, 24.88], [0.0, 11.65, 25.28], [1.83, 11.65, 26.86], [3.65, 11.97, 27.26], [0.0, 9.58, 27.27], [0.0, 11.6, 28.99], [3.53, 11.97, 30.93], [3.6, 9.55, 30.94], [1.79, 11.57, 30.78], [0.0, 11.61, 32.68], [0.01, 8.71, 35.04], [0.27, 10.42, 34.18], [1.89, 10.11, 33.79], [1.7, 15.45, 7.67], [0.07, 15.78, 8.08], [3.59, 13.36, 7.84], [3.65, 15.6, 9.81], [3.52, 15.91, 11.68], [3.57, 13.61, 11.68], [1.77, 15.53, 11.69], [3.65, 15.6, 13.55], [0.0, 13.57, 15.27], [0.0, 15.97, 15.28], [1.83, 15.65, 15.68], [0.0, 15.65, 17.26], [1.83, 15.97, 17.66], [1.83, 13.57, 17.67], [1.83, 15.6, 19.4], [1.83, 15.89, 21.27], [1.83, 13.6, 21.27], [0.0, 15.53, 21.27], [1.83, 15.6, 23.15], [1.83, 13.57, 24.87], [1.83, 15.97, 24.88], [0.0, 15.65, 25.28], [1.83, 15.65, 26.86], [3.65, 15.97, 27.26], [0.0, 13.57, 27.27], [0.0, 15.6, 28.99], [3.58, 15.89, 30.83], [3.6, 13.7, 30.93], [1.8, 15.56, 30.94], [0.02, 15.77, 32.83], [0.28, 11.45, 35.38], [3.62, 16.04, 34.5], [1.95, 15.58, 34.91], [1.7, 19.45, 7.67], [0.07, 19.78, 8.08], [3.59, 17.36, 7.84], [3.65, 19.59, 9.81], [3.52, 19.91, 11.68], [3.57, 17.61, 11.68], [1.77, 19.52, 11.69], [3.65, 19.6, 13.55], [0.0, 17.57, 15.27], [0.0, 19.97, 15.28], [1.83, 19.65, 15.68], [0.0, 19.65, 17.26], [1.83, 19.97, 17.66], [1.83, 17.57, 17.67], [1.83, 19.6, 19.4], [1.83, 19.89, 21.27], [1.83, 17.6, 21.27], [0.0, 19.53, 21.27], [1.83, 19.6, 23.15], [1.83, 17.57, 24.87], [1.83, 19.97, 24.88], [0.0, 19.65, 25.28], [1.83, 19.65, 26.86], [3.65, 19.97, 27.26], [0.0, 17.57, 27.27], [0.0, 19.6, 28.99], [0.05, 19.89, 30.85], [3.62, 17.6, 30.83], [1.82, 19.51, 30.89], [3.57, 19.63, 32.77], [0.03, 17.63, 34.74], [3.46, 19.89, 34.47], [1.84, 19.6, 34.89], [0.19, 4.7, 59.53], [2.01, 5.84, 57.97], [2.01, 3.65, 56.42], [0.2, 4.77, 53.3], [2.03, 5.9, 51.75], [2.03, 3.7, 50.19], [0.2, 4.77, 47.08], [2.03, 5.9, 45.52], [2.03, 3.7, 43.97], [0.21, 4.82, 40.9], [2.04, 5.97, 39.36], [2.04, 3.77, 37.81], [2.02, 1.37, 59.53], [0.19, 2.51, 57.97], [0.18, 0.31, 56.42], [2.03, 1.44, 53.3], [0.2, 2.57, 51.75], [0.2, 0.36, 50.19], [2.03, 1.44, 47.08], [0.2, 2.57, 45.52], [0.2, 0.36, 43.97], [2.03, 1.48, 40.89], [0.2, 2.62, 39.34], [0.2, 0.43, 37.77], [0.19, 18.03, 59.53], [2.01, 19.17, 57.97], [2.01, 16.98, 56.42], [0.2, 18.1, 53.3], [2.03, 19.23, 51.75], [2.03, 17.03, 50.19], [0.2, 18.1, 47.08], [2.03, 19.23, 45.52], [2.03, 17.03, 43.97], [0.2, 18.13, 40.86], [2.02, 19.27, 39.32], [2.02, 17.13, 37.72], [2.02, 14.7, 59.53], [0.19, 15.84, 57.97], [0.18, 13.64, 56.42], [2.03, 14.77, 53.3], [0.2, 15.9, 51.75], [0.2, 13.69, 50.19], [2.03, 14.77, 47.08], [0.2, 15.9, 45.52], [0.2, 13.69, 43.97], [2.03, 14.79, 40.77], [0.2, 15.94, 39.25], [0.21, 13.81, 37.62], [0.19, 11.36, 59.53], [2.01, 12.5, 57.97], [2.01, 10.31, 56.42], [0.2, 11.43, 53.3], [2.03, 12.57, 51.75], [2.03, 10.36, 50.19], [0.2, 11.43, 47.08], [2.03, 12.57, 45.52], [2.03, 10.36, 43.97], [0.21, 11.54, 40.74], [2.04, 12.61, 39.14], [2.05, 10.39, 37.67], [2.02, 8.03, 59.53], [0.19, 9.17, 57.97], [0.18, 6.98, 56.42], [2.03, 8.1, 53.3], [0.2, 9.23, 51.75], [0.2, 7.03, 50.19], [2.03, 8.1, 47.08], [0.2, 9.23, 45.52], [0.2, 7.03, 43.97], [2.04, 8.2, 40.84], [0.22, 9.31, 39.24], [0.21, 7.05, 37.78]], "relaxed_positions_A": [[1.7, 3.45, 7.67], [0.07, 3.78, 8.08], [3.59, 1.37, 7.84], [3.65, 3.6, 9.81], [3.52, 3.91, 11.68], [3.57, 1.61, 11.68], [1.77, 3.53, 11.69], [3.65, 3.6, 13.55], [0.0, 1.58, 15.27], [0.0, 3.97, 15.28], [1.83, 3.65, 15.68], [0.0, 3.65, 17.26], [1.83, 3.97, 17.66], [1.83, 1.58, 17.67], [1.83, 3.6, 19.4], [1.83, 3.9, 21.27], [1.83, 1.6, 21.27], [0.0, 3.53, 21.27], [1.83, 3.6, 23.15], [1.83, 1.58, 24.87], [1.83, 3.97, 24.88], [0.0, 3.65, 25.28], [1.83, 3.65, 26.86], [3.65, 3.97, 27.26], [0.0, 1.58, 27.27], [0.0, 3.6, 28.99], [3.5, 3.87, 30.84], [0.01, 1.57, 30.87], [1.78, 3.46, 30.86], [0.04, 3.65, 32.72], [3.59, 1.49, 34.67], [0.15, 3.57, 34.44], [1.77, 3.29, 34.75], [1.7, 7.45, 7.67], [0.07, 7.78, 8.08], [3.59, 5.37, 7.84], [3.65, 7.6, 9.81], [3.52, 7.91, 11.68], [3.57, 5.61, 11.68], [1.77, 7.53, 11.69], [3.65, 7.6, 13.55], [0.0, 5.58, 15.27], [0.0, 7.97, 15.28], [1.83, 7.65, 15.68], [0.0, 7.65, 17.26], [1.83, 7.97, 17.66], [1.83, 5.58, 17.67], [1.83, 7.6, 19.4], [1.83, 7.9, 21.27], [1.83, 5.6, 21.27], [0.0, 7.53, 21.27], [1.83, 7.6, 23.15], [1.83, 5.58, 24.87], [1.83, 7.97, 24.88], [0.0, 7.65, 25.28], [1.83, 7.65, 26.86], [3.65, 7.97, 27.26], [0.0, 5.58, 27.27], [0.0, 7.6, 28.99], [3.48, 7.87, 30.85], [3.54, 5.57, 30.82], [1.75, 7.48, 30.83], [0.02, 7.41, 32.7], [3.61, 5.15, 34.95], [0.18, 7.12, 34.4], [1.81, 6.86, 34.56], [1.7, 11.45, 7.67], [0.07, 11.78, 8.08], [3.59, 9.36, 7.84], [3.65, 11.6, 9.81], [3.52, 11.91, 11.68], [3.57, 9.61, 11.68], [1.77, 11.53, 11.69], [3.65, 11.6, 13.55], [0.0, 9.58, 15.27], [0.0, 11.97, 15.28], [1.83, 11.65, 15.68], [0.0, 11.65, 17.26], [1.83, 11.97, 17.66], [1.83, 9.58, 17.67], [1.83, 11.6, 19.4], [1.83, 11.9, 21.27], [1.83, 9.6, 21.27], [0.0, 11.53, 21.27], [1.83, 11.6, 23.15], [1.83, 9.58, 24.87], [1.83, 11.97, 24.88], [0.0, 11.65, 25.28], [1.83, 11.65, 26.86], [3.65, 11.97, 27.26], [0.0, 9.58, 27.27], [0.0, 11.6, 28.99], [3.51, 11.95, 30.93], [3.54, 9.56, 30.94], [1.77, 11.55, 30.77], [0.01, 11.59, 32.68], [0.01, 8.66, 35.05], [0.26, 10.38, 34.15], [1.89, 10.06, 33.76], [1.7, 15.45, 7.67], [0.07, 15.78, 8.08], [3.59, 13.36, 7.84], [3.65, 15.6, 9.81], [3.52, 15.91, 11.68], [3.57, 13.61, 11.68], [1.77, 15.53, 11.69], [3.65, 15.6, 13.55], [0.0, 13.57, 15.27], [0.0, 15.97, 15.28], [1.83, 15.65, 15.68], [0.0, 15.65, 17.26], [1.83, 15.97, 17.66], [1.83, 13.57, 17.67], [1.83, 15.6, 19.4], [1.83, 15.89, 21.27], [1.83, 13.6, 21.27], [0.0, 15.53, 21.27], [1.83, 15.6, 23.15], [1.83, 13.57, 24.87], [1.83, 15.97, 24.88], [0.0, 15.65, 25.28], [1.83, 15.65, 26.86], [3.65, 15.97, 27.26], [0.0, 13.57, 27.27], [0.0, 15.6, 28.99], [3.51, 15.87, 30.83], [3.57, 13.68, 30.94], [1.77, 15.54, 30.93], [0.04, 15.75, 32.81], [0.27, 11.4, 35.36], [3.62, 16.05, 34.48], [1.98, 15.6, 34.9], [1.7, 19.45, 7.67], [0.07, 19.78, 8.08], [3.59, 17.36, 7.84], [3.65, 19.59, 9.81], [3.52, 19.91, 11.68], [3.57, 17.61, 11.68], [1.77, 19.52, 11.69], [3.65, 19.6, 13.55], [0.0, 17.57, 15.27], [0.0, 19.97, 15.28], [1.83, 19.65, 15.68], [0.0, 19.65, 17.26], [1.83, 19.97, 17.66], [1.83, 17.57, 17.67], [1.83, 19.6, 19.4], [1.83, 19.89, 21.27], [1.83, 17.6, 21.27], [0.0, 19.53, 21.27], [1.83, 19.6, 23.15], [1.83, 17.57, 24.87], [1.83, 19.97, 24.88], [0.0, 19.65, 25.28], [1.83, 19.65, 26.86], [3.65, 19.97, 27.26], [0.0, 17.57, 27.27], [0.0, 19.6, 28.99], [0.08, 19.87, 30.86], [3.58, 17.58, 30.84], [1.82, 19.48, 30.87], [3.56, 19.63, 32.76], [0.04, 17.65, 34.71], [3.45, 19.86, 34.48], [1.84, 19.58, 34.9], [0.2, 4.62, 59.52], [2.02, 5.76, 57.97], [2.02, 3.57, 56.41], [0.21, 4.69, 53.3], [2.04, 5.82, 51.74], [2.03, 3.62, 50.18], [0.21, 4.69, 47.07], [2.04, 5.82, 45.52], [2.03, 3.62, 43.96], [0.21, 4.74, 40.93], [2.04, 5.89, 39.38], [2.04, 3.68, 37.82], [2.02, 1.29, 59.52], [0.19, 2.43, 57.97], [0.19, 0.24, 56.41], [2.03, 1.36, 53.3], [0.21, 2.49, 51.74], [0.21, 0.28, 50.18], [2.03, 1.36, 47.07], [0.21, 2.49, 45.52], [0.21, 0.28, 43.96], [2.04, 1.39, 40.9], [0.21, 2.55, 39.36], [0.2, 0.34, 37.78], [0.2, 17.95, 59.52], [2.02, 19.09, 57.97], [2.02, 16.9, 56.41], [0.21, 18.02, 53.3], [2.04, 19.15, 51.74], [2.03, 16.95, 50.18], [0.21, 18.02, 47.07], [2.04, 19.15, 45.52], [2.03, 16.95, 43.96], [0.2, 18.05, 40.89], [2.03, 19.19, 39.35], [2.03, 17.04, 37.76], [2.02, 14.62, 59.52], [0.19, 15.76, 57.97], [0.19, 13.57, 56.41], [2.03, 14.69, 53.3], [0.21, 15.82, 51.74], [0.21, 13.62, 50.18], [2.03, 14.69, 47.07], [0.21, 15.82, 45.52], [0.21, 13.62, 43.96], [2.03, 14.72, 40.84], [0.2, 15.86, 39.3], [0.21, 13.71, 37.68], [0.2, 11.29, 59.52], [2.02, 12.42, 57.97], [2.02, 10.23, 56.41], [0.21, 11.36, 53.3], [2.04, 12.49, 51.74], [2.03, 10.28, 50.18], [0.21, 11.36, 47.07], [2.04, 12.49, 45.52], [2.03, 10.28, 43.96], [0.21, 11.45, 40.82], [2.04, 12.53, 39.22], [2.04, 10.31, 37.73], [2.02, 7.95, 59.52], [0.19, 9.09, 57.97], [0.19, 6.9, 56.41], [2.03, 8.02, 53.3], [0.21, 9.16, 51.74], [0.21, 6.95, 50.18], [2.03, 8.02, 47.07], [0.21, 9.16, 45.52], [0.21, 6.95, 43.96], [2.04, 8.1, 40.89], [0.21, 9.23, 39.3], [0.21, 6.98, 37.8]], "largest_force_eV_per_A": 0.073}, "notes_on_the_results": {"warnings": ["Alone, the slab of V₂MoO₈ has states deep in its gap, as a face that isn't fully reconstructed does. Its bare levels, the dipole and the work may therefore be far from a real surface's, and so may the line-up where the crystals hardly bond.", "In r²SCAN's narrower gaps the two crystals' bands overlap, so charge that passes between them may make the offsets too small.", "The joined cell has rearranged, moving an atom of O in V₂MoO₈ by 2.4 Å, and another search could end elsewhere.", "Alone, the slab of V₂MoO₈ has rearranged, moving an atom of O by 2.5 Å, much as in the joined cell. Its bare levels are that slab's, and the work is measured against it."]}, "run_times": ["structure search with the learned potential PET-MAD and D3 (237 atoms): 808 s on 16 vCPUs (AMD EPYC).", "r²SCAN+rVV10 potentials and edges of a bulk crystal in our DFT code, 2 runs (3 to 11 atoms): 3 to 14 s each on 16 vCPUs (AMD EPYC, Intel Xeon).", "HSE06 band edges of a bulk crystal in our DFT code, 2 runs (3 to 11 atoms): 6 to 19 s each on 16 vCPUs (AMD EPYC, Intel Xeon).", "r²SCAN+rVV10 relaxation of a slab in our DFT code, 4 runs (72 to 237 atoms): 455 to 4,392 s each on 16 vCPUs (Intel Xeon).", "r²SCAN+rVV10 single point of a slab in our DFT code (237 atoms): 451 s on 60 vCPUs (Intel Xeon).", "r²SCAN+rVV10 single point of a slab in our DFT code, 2 runs (72 to 165 atoms): 198 to 213 s each on 16 vCPUs (Intel Xeon)."]}